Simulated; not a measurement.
{"material": "Fm-3m Ir(100) on Fm-3m CaSe(100)", "family": "metals on semiconductors and insulators", "design": {"substrate": "CaSe", "film": "Ir", "fit": 1}, "method": "One abrupt interface between two stoichiometric slabs in vacuum, at 0 K, with the film strained to the substrate. Indices are on the axes of each space group's standard setting. Each crystal was relaxed beforehand in r²SCAN+rVV10 in VASP. The learned potential PET-MAD ranked its faces and endings, and with D3 chose the arrangement, and but for magnetic metals and some other magnets set the film's thinning and inner displacements and each slab's far face, which DFT holds as they are. r²SCAN+rVV10 in our DFT code (PAW, 480 eV, dipole correction) relaxed up to 6 Å on each side of the interface, and the same atoms of each slab alone, for up to three pairs of endings. The values are those of the pair with the highest work of separation less the cost of its two cuts, which is the potential's less what the bare slabs gain in DFT. Band edges are those of the unstrained bulk crystals in HSE06, plus any spin–orbit shift from r²SCAN in VASP, lined up by the atoms' potentials in each slab's middle, and followed to the interface along any field there.", "check_against_measurements": {"summary": "The barriers were compared with published measurements on 249 pairs, whatever face was measured and with a pair's two barriers related by its measured gap, and were 0.45 eV off for electrons and 0.53 for holes (root mean square), with the largest misses on wide gaps. Their differences between two substrates under one metal beat predicting none, though for electrons only narrowly without the gaps of over 5 eV, but those between two metals on one substrate didn't: they were 0.44 eV off against 0.38, though 70% of those measured at 0.2 eV or more had the right sign. The works were compared with those of 62 pairs, mostly from liquid drops on ceramics or glass and then raised by 28% (the median by which the solid metals' calculated surface energies exceed their liquids' measured surface tensions), and were 0.76 J/m² too high on average, most of all on nitrides, SiC and diamond, and their differences were worse than predicting none (1.04 against 0.54 J/m²). The dipole is unchecked. Where two metals' barriers were calculated to differ by 0.65 eV or more, the measured difference was typically a third of that, so a ranking of metals is the calculation's, and may not hold in real contacts. The 25 electron barriers that were calculated at 0.6 eV or less, with 1.5 eV or more for holes, were 0.5 eV too low on average. About a fifth of the library was added after this comparison: most of its magnets, ordered alloys and semimetals, every crystal of over 24 atoms, and those with Pr, Nd or a noble gas. Eleven electron barriers with those metals, seven of them Cr's, were then 0.77 eV off, or 0.43 without Cr on BN, which was 2.2 eV too low. Three more were stopped unfinished.", "properties": {"electron barrier": {"bar": "missed, with an error in a change of substrate of 0.63 eV, against a bar of 0.40 and 1.31 for predicting no change", "least_change_taken_as_resolved": "0.65 eV"}, "hole barrier": {"bar": "missed, with an error in a change of substrate of 0.80 eV, against a bar of 0.40 and 1.71 for predicting no change", "least_change_taken_as_resolved": "0.8 eV"}}, "failed": {"a barrier's change between two metals on one substrate": "an error of 0.44 eV, against a bar of 0.40 and 0.38 for predicting no change", "work of separation": "an error in a change of 1.04 J/m², against a bar of 0.45 and 0.54 for predicting no change"}}, "known_limit": "Against measurements of liquid metals on crystals with a gap, this method's works of separation did worse than predicting no change. They are those of ideal, clean faces, and can be many times the measured ones, above all on diamond, SiC and nitrides. Our DFT code often warns that a k-mesh, which is shifted off Γ, lacks the crystal's symmetry. For 107 bulk crystals with that warning, the HSE06 gaps were within 0.1 eV of VASP's. Its effect on the slabs is untested.", "warnings": ["Nothing tests how far the two crystals would react in time, or whether this interface could be grown. Other faces, endings or oxygen contents can give very different values."], "substrate": {"formula": "CaSe", "space_group": "Fm-3m", "lattice_lengths_A": [5.92, 5.92, 5.92], "face": "(100)", "cells_in_the_ending": 1, "outer_planes_before_relaxing": "CaSe, CaSe at 3.0 Å", "on_the_relaxed_bare_face": "each element's outermost atom lies at a depth of 0.0 Å for Se and 0.1 Å for Ca", "hse06_gap_eV": 2.85, "r2scan_rvv10_gap_without_spin_orbit_coupling_eV": 2.46, "spin_orbit_coupling_included": true, "bare_ionisation_energy_eV": 5.03, "bare_electron_affinity_eV": 2.18}, "film": {"formula": "Ir", "space_group": "Fm-3m", "lattice_lengths_A": [3.833, 3.833, 3.833], "face": "(100)", "cells_in_the_ending": 1, "outer_planes_before_relaxing": "Ir, Ir at 1.9 Å", "note": "The lattice lengths are the unstrained crystal's, and the bare levels the strained film's.", "bare_work_function_eV": 5.75}, "fit": "5 cells of Ir(100) on 2 of CaSe(100), with [031] along [001], in 35.1 Å² and 63 atoms; the film is strained by −2.3% and −2.3% in the plane and +1.8% along its normal", "values": {"electron_barrier_eV": 0.9, "hole_barrier_eV": 1.95, "work_of_separation_J_per_m2": 1.72, "shortest_distance_across_A": 2.71, "interface_dipole_eV": 2.67}, "standard_errors": {}, "definitions": {"electron_barrier_eV": "The substrate's conduction edge less the Fermi level.", "hole_barrier_eV": "The Fermi level less the substrate's valence edge.", "work_of_separation_J_per_m2": "The energy to part the interface into two relaxed slabs, with the film still strained.", "shortest_distance_across_A": "The shortest distance between an atom of the substrate and one of the film.", "interface_dipole_eV": "How far joining raises the film's levels against the substrate's, from where a common vacuum level puts them."}, "search": ["the learned potential PET-MAD, with D3's dispersion, relaxed 32 placings, and has a work of separation of 1.56 J/m² for this one", "CaSe ends, before relaxing and in one cell of its face, in CaSe, CaSe at 3.0 Å"], "other_endings": [], "bonding": "shortest distance across 2.71 Å (Ir–Ca, the film's atom first); contacts within 1.17 times their covalent radii and 0.7 Å of both atoms' shortest: Ir–Ca 14.3 per nm² at 2.71–3.08 Å, Ir–Se 11.4 per nm² at 2.72 Å", "structure": {"cell_A": [[4.186, 4.186, 0.0], [-4.186, 4.186, 0.0], [0.0, 0.0, 44.8]], "symbols": "Ca Se Ca Se Ca Se Ca Se Ca Se Ca Se Ca Se Ca Se Ca Se Ca Se Ca Se Ca Se Ca Se Ca Se Ir Ir Ir Ir Ir Ir Ir Ir Ir Ir Ir Ir Ir Ir Ir Ir Ir Ir Ir Ir Ir Ir Ir Ir Ir Ir Ir Ir Ir Ir Ir Ir Ir Ir Ir", "substrate_atoms": 28, "positions_from_the_learned_potential_A": [[0.0, 8.37, 6.61], [-2.09, 6.28, 6.5], [-2.09, 6.28, 9.47], [4.18, 4.19, 9.51], [0.0, 0.0, 12.45], [2.09, 2.09, 12.45], [2.09, 2.09, 15.41], [0.0, 0.0, 15.41], [0.0, 0.0, 18.37], [2.09, 2.09, 18.37], [2.09, 2.09, 21.3], [4.18, 4.18, 21.29], [4.17, 4.17, 24.18], [-2.11, 6.27, 24.4], [0.0, 4.19, 6.61], [2.09, 6.28, 6.5], [-2.09, 2.09, 9.47], [-0.0, 4.19, 9.51], [0.0, 4.19, 12.45], [2.09, 6.28, 12.45], [-2.09, 2.09, 15.41], [0.0, 4.19, 15.41], [0.0, 4.19, 18.37], [2.09, 6.28, 18.37], [2.09, 6.28, 21.3], [-0.0, 4.19, 21.34], [-0.01, 4.18, 24.27], [2.08, 6.28, 24.4], [-0.01, 8.37, 38.3], [0.83, 6.69, 36.42], [4.18, 4.18, 34.47], [0.83, 6.7, 32.51], [4.18, 4.18, 30.53], [0.82, 6.65, 28.62], [4.18, 4.18, 26.87], [-1.68, 3.34, 38.3], [-0.85, 1.67, 36.42], [-1.68, 3.34, 34.47], [-0.85, 1.67, 32.51], [-1.68, 3.35, 30.56], [-0.84, 1.71, 28.62], [-1.71, 3.36, 26.66], [-0.84, 5.85, 38.3], [-0.01, 4.18, 36.42], [-0.85, 5.86, 34.47], [-0.01, 4.18, 32.51], [-0.84, 5.86, 30.56], [-0.01, 4.18, 28.52], [-0.82, 5.88, 26.66], [1.67, 5.02, 38.3], [2.5, 3.34, 36.42], [1.67, 5.02, 34.47], [2.5, 3.35, 32.51], [1.67, 5.02, 30.56], [2.46, 3.35, 28.62], [1.69, 4.99, 26.65], [0.83, 2.5, 38.3], [-2.52, 5.02, 36.42], [0.83, 2.51, 34.47], [-2.52, 5.02, 32.51], [0.82, 2.51, 30.56], [-2.48, 5.01, 28.62], [0.81, 2.48, 26.66]], "relaxed_positions_A": [[0.0, 8.37, 6.61], [-2.09, 6.28, 6.5], [-2.09, 6.28, 9.47], [4.18, 4.19, 9.51], [0.0, 0.0, 12.45], [2.09, 2.09, 12.45], [2.09, 2.09, 15.41], [0.0, 0.0, 15.41], [0.0, 0.0, 18.37], [2.09, 2.09, 18.37], [2.09, 2.09, 21.33], [4.18, 4.18, 21.27], [4.18, 4.18, 24.16], [-2.1, 6.28, 24.35], [0.0, 4.19, 6.61], [2.09, 6.28, 6.5], [-2.09, 2.09, 9.47], [-0.0, 4.19, 9.51], [0.0, 4.19, 12.45], [2.09, 6.28, 12.45], [-2.09, 2.09, 15.41], [0.0, 4.19, 15.41], [0.0, 4.19, 18.37], [2.09, 6.28, 18.37], [2.09, 6.28, 21.33], [-0.0, 4.18, 21.32], [-0.0, 4.18, 24.26], [2.09, 6.28, 24.35], [-0.0, 8.36, 38.34], [0.83, 6.69, 36.47], [4.18, 4.18, 34.52], [0.83, 6.69, 32.56], [4.18, 4.18, 30.58], [0.82, 6.67, 28.65], [4.18, 4.18, 26.87], [-1.68, 3.34, 38.34], [-0.84, 1.67, 36.47], [-1.68, 3.34, 34.52], [-0.84, 1.67, 32.56], [-1.68, 3.35, 30.6], [-0.83, 1.7, 28.65], [-1.7, 3.37, 26.71], [-0.84, 5.85, 38.34], [-0.0, 4.18, 36.47], [-0.84, 5.85, 34.52], [-0.0, 4.18, 32.56], [-0.84, 5.85, 30.6], [-0.01, 4.18, 28.6], [-0.82, 5.87, 26.71], [1.67, 5.01, 38.34], [2.51, 3.34, 36.47], [1.67, 5.02, 34.52], [2.51, 3.34, 32.56], [1.67, 5.02, 30.6], [2.48, 3.36, 28.65], [1.69, 4.99, 26.71], [0.84, 2.5, 38.34], [-2.52, 5.02, 36.47], [0.83, 2.51, 34.52], [-2.52, 5.02, 32.56], [0.83, 2.51, 30.6], [-2.49, 5.01, 28.65], [0.81, 2.49, 26.71]], "largest_force_eV_per_A": 0.032}, "run_times": ["structure search with the learned potential PET-MAD and D3 (63 atoms): 127 s on 16 vCPUs (Intel Xeon).", "r²SCAN+rVV10 potentials and edges of a bulk crystal in our DFT code (2 atoms): 9 s on 16 vCPUs (AMD EPYC).", "HSE06 band edges of a bulk crystal in our DFT code (2 atoms): 5 s on 16 vCPUs (AMD EPYC).", "r²SCAN+rVV10 relaxation of a slab in our DFT code, 3 runs (28 to 63 atoms): 32 to 512 s each on 16 vCPUs (Intel Xeon).", "r²SCAN+rVV10 single point of a slab in our DFT code, 3 runs (28 to 63 atoms): 53 to 223 s each on 16 vCPUs (Intel Xeon)."]}